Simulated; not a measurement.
{"material": "R-3c AlF₃(0001) on R-3 In₆WO₁₂(0001)", "family": "junctions of semiconductors and insulators", "design": {"substrate": "In6WO12", "film": "AlF3", "fit": 1}, "method": "One abrupt interface between two stoichiometric slabs in vacuum, at 0 K, with the film strained to the substrate. Each crystal was relaxed beforehand in r²SCAN+rVV10 in VASP. The learned potential PET-MAD ranked its faces and endings, and with D3 chose the arrangement, and but for a ferromagnet set the film's thinning and inner displacements and each slab's far face, which DFT holds as they are. r²SCAN+rVV10 in our DFT code (PAW, 480 eV, dipole correction) relaxed up to 6 Å on each side of the interface, and the same atoms of each slab alone, for up to three pairs of endings. The values are those of the pair with the highest work of separation less what its two cuts cost in the potential. Band edges are those of the unstrained bulk crystals in HSE06, plus any spin–orbit shift from r²SCAN in VASP, lined up by the atoms' potentials in each slab's middle, and followed to the interface along any field there.", "check_against_measurements": {"summary": "The valence offsets were compared with published measurements on 103 pairs, whatever face was measured, and the conduction offsets on 40, many of them derived from measured gaps. They were 0.91 and 0.93 eV off (root mean square). Half of the valence offsets were within 0.38 eV, but 19 missed by over 1 eV, and the worst by 3.9 eV. Sorted afterwards, those with a face that is said to be made neutral by a partly filled plane, or with a warning of a field, did no better than predicting no change, and those with a gap of over 6 eV were about 1.2 eV off. The work and the dipole are unchecked. About a fifth of the library was added after this comparison: most of its magnets, ordered alloys and semimetals, every crystal of over 24 atoms, and those with Pr, Nd or a noble gas.", "properties": {"valence offset": {"bar": "missed, with a mean error in a change of 0.92 eV, against a bar of 0.35 and 1.76 for predicting no change", "least_change_taken_as_resolved": "0.95 eV"}, "conduction offset": {"bar": "missed, with a mean error in a change of 0.70 eV, against a bar of 0.35 and 1.42 for predicting no change", "least_change_taken_as_resolved": "0.95 eV"}}}, "known_limit": "Where a line on other endings gives only their values, their warnings weren't printed. Such an ending may have a field, charge in its bands, next to no gap or rearranged atoms, as about half of those in a test of junctions did. Our DFT code often warns that a k-mesh, which is shifted off Γ, lacks the crystal's symmetry. For 107 bulk crystals with that warning, the HSE06 gaps were within 0.1 eV of VASP's. Its effect on the slabs is untested.", "warnings": ["AlF₃'s bare levels, and so the dipole, are those of its partly filled plane, and may be far from a real surface's.", "Nothing tests whether the two crystals would react, or whether this interface could be grown. Other faces, endings or oxygen contents can give very different values."], "substrate": {"formula": "In6WO12", "space_group": "R-3", "lattice_lengths_A": [9.497, 9.497, 8.948], "face": "(0001)", "cells_in_the_ending": 1, "outer_planes_before_relaxing": "O₃, O₃ at 0.5 Å, In₃W at 0.9 Å, In₃ at 1.3 Å", "hse06_gap_eV": 3.72, "spin_orbit_coupling_included": true, "bare_ionisation_energy_eV": 8.07, "bare_electron_affinity_eV": 4.35}, "film": {"formula": "AlF3", "space_group": "R-3c", "lattice_lengths_A": [4.795, 4.795, 12.48], "face": "(0001)", "cells_in_the_ending": 2, "outer_planes_before_relaxing": "F₃, Al₂ at 1.0 Å, F₆ at 2.1 Å", "hse06_gap_eV": 10.75, "spin_orbit_coupling_included": false, "bare_ionisation_energy_eV": 14.5, "bare_electron_affinity_eV": 3.76}, "fit": "4 cells of AlF₃(0001) on 1 of In₆WO₁₂(0001), with [1-210] along [11-20], in 78.1 Å² and 277 atoms; the film is strained by −1.0% and −1.0% in the plane and +0.4% along its normal", "values": {"valence_offset_eV": -3.01, "conduction_offset_eV": 4.02, "work_of_separation_J_per_m2": 1.29, "shortest_distance_across_A": 1.85, "interface_dipole_eV": 3.43, "alignment": "straddling (type I), with the lower conduction edge in In₆WO₁₂ and the higher valence edge in In₆WO₁₂"}, "standard_errors": {}, "definitions": {"valence_offset_eV": "The film's valence edge less the substrate's.", "conduction_offset_eV": "The film's conduction edge less the substrate's.", "work_of_separation_J_per_m2": "The energy to part the interface into two relaxed slabs, with the film still strained.", "shortest_distance_across_A": "The shortest distance between an atom of the substrate and one of the film.", "interface_dipole_eV": "How far joining raises the film's levels against the substrate's, from where a common vacuum level puts them."}, "search": ["the learned potential PET-MAD, with D3's dispersion, relaxed 64 placings of 2 pairs of endings, and has a work of separation of 1.21 J/m² for this one", "In₆WO₁₂ ends, before relaxing and in one cell of its face, in O₃, O₃ at 0.5 Å, In₃W at 0.9 Å, In₃ at 1.3 Å", "AlF₃(0001) is made neutral by a partly filled outer plane, and ends, before relaxing and in 2 cells of its face, in F₃, Al₂ at 1.0 Å, F₆ at 2.1 Å"], "other_endings": ["in the same DFT with AlF₃ ending in F, Al at 1.0 Å, F₅ at 2.1 Å, which ranks 0.52 J/m² behind: valence offset −3.05 eV, conduction offset +3.97 eV, dipole +2.53 eV and work of separation 0.70 J/m²"], "bonding": "shortest distance across 1.85 Å (Al–O, the film's atom first); contacts within 1.17 times their covalent radii and 0.7 Å of both atoms' shortest: Al–O 5.1 per nm² at 1.85–1.99 Å, F–In 7.7 per nm² at 2.10–2.26 Å", "structure": {"cell_A": [[9.497, 0.0, 0.0], [-4.748, 8.224, 0.0], [0.0, 0.0, 53.76]], "symbols": "O O O O O O In In In W In In In O O O O O O O O O O O O In In In W In In In O O O O O O O O O O O O In In In W In In In O O O O O O O O O O O O In In In W In In In O O O O O O O O O O O O In In In W In In In O O O O O O O O O O O O In In In W In In In O O O O O O O O O O O O In In In W In In In O O O O O O F F F Al Al F F F F F F Al Al F F F F F F Al Al F F F F F F Al Al F F F F F F Al Al F F F F F F Al Al F F F F F F Al Al F F F F F F Al Al F F F F F F Al Al F F F F F F Al Al F F F F F F Al Al F F F F F F Al Al F F F F F F Al Al F F F F F F Al Al F F F F F F Al Al F F F F F F Al Al F F F F F F Al Al F F F F F F Al Al F F F", "substrate_atoms": 133, "positions_from_the_learned_potential_A": [[0.8, 1.42, 6.91], [-3.93, 6.83, 6.9], [3.12, 8.22, 6.9], [4.02, 0.94, 7.34], [3.56, 4.27, 7.34], [6.67, 3.01, 7.34], [5.52, 4.82, 7.81], [6.16, 1.03, 7.81], [2.56, 2.37, 7.81], [9.49, 0.0, 7.73], [-0.98, 3.37, 8.25], [-1.34, 7.39, 8.25], [2.32, 5.69, 8.25], [0.89, 7.21, 8.4], [1.05, 3.85, 8.4], [-1.94, 5.39, 8.4], [4.11, 6.69, 9.02], [8.49, 1.32, 9.02], [1.65, 0.22, 9.02], [5.49, 4.18, 9.89], [5.62, 1.39, 9.89], [3.14, 2.66, 9.89], [-0.86, 3.71, 10.42], [-1.11, 7.11, 10.42], [1.97, 5.63, 10.42], [0.88, 7.52, 10.73], [1.32, 3.7, 10.73], [-2.21, 5.23, 10.73], [4.75, 2.74, 10.97], [3.89, 6.21, 11.12], [8.17, 1.75, 11.12], [2.18, 0.27, 11.12], [0.85, 1.81, 11.5], [-3.61, 6.59, 11.5], [2.76, 8.05, 11.5], [4.09, 1.28, 12.0], [3.81, 4.05, 12.0], [6.35, 2.9, 12.0], [0.66, 6.95, 12.86], [0.94, 4.18, 12.86], [-1.6, 5.32, 12.86], [3.9, 6.42, 13.37], [8.36, 1.64, 13.37], [1.98, 0.16, 13.37], [0.86, 2.05, 13.72], [-3.4, 6.45, 13.72], [2.54, 7.94, 13.72], [0.0, 5.48, 13.92], [3.88, 0.69, 14.12], [3.4, 4.52, 14.12], [6.96, 3.02, 14.12], [5.6, 4.54, 14.47], [5.88, 1.1, 14.47], [2.76, 2.58, 14.47], [-0.66, 4.02, 14.98], [-0.94, 6.79, 14.98], [1.6, 5.64, 14.98], [0.66, 1.47, 15.84], [-3.81, 6.92, 15.84], [3.15, 8.06, 15.84], [3.9, 0.94, 16.35], [3.61, 4.38, 16.35], [6.73, 2.9, 16.35], [5.61, 4.8, 16.71], [6.1, 0.97, 16.71], [2.54, 2.46, 16.71], [0.0, 0.0, 16.9], [-0.86, 3.43, 17.1], [-1.35, 7.26, 17.1], [2.21, 5.76, 17.1], [0.85, 7.28, 17.45], [1.13, 3.85, 17.45], [-1.98, 5.32, 17.45], [4.09, 6.76, 17.96], [8.56, 1.3, 17.96], [1.6, 0.16, 17.96], [5.41, 4.21, 18.83], [5.69, 1.44, 18.83], [3.15, 2.58, 18.83], [-0.85, 3.68, 19.34], [-1.13, 7.12, 19.34], [1.98, 5.65, 19.34], [0.86, 7.54, 19.69], [1.35, 3.71, 19.69], [-2.21, 5.2, 19.69], [4.75, 2.74, 19.89], [3.88, 6.17, 20.08], [8.15, 1.78, 20.08], [2.21, 0.28, 20.08], [0.85, 1.8, 20.43], [-3.61, 6.59, 20.43], [2.76, 8.06, 20.43], [4.09, 1.28, 20.95], [3.81, 4.05, 20.95], [6.35, 2.9, 20.95], [0.73, 6.84, 21.75], [0.94, 4.18, 21.72], [-1.63, 5.16, 21.81], [3.93, 6.45, 22.36], [8.36, 1.63, 22.32], [1.87, 0.24, 22.38], [0.81, 2.15, 22.72], [-3.33, 6.46, 22.7], [2.6, 7.98, 22.69], [0.04, 5.46, 22.79], [3.8, 0.77, 23.06], [3.41, 4.54, 23.06], [6.98, 3.06, 23.03], [5.56, 4.58, 23.47], [5.84, 1.07, 23.33], [2.69, 2.67, 23.52], [-0.53, 3.87, 23.83], [-1.09, 6.8, 23.64], [1.58, 5.53, 23.91], [0.63, 1.72, 25.22], [-3.8, 7.08, 25.06], [3.26, 8.16, 24.84], [3.76, 0.94, 25.27], [3.6, 4.44, 25.52], [6.74, 2.77, 25.21], [5.71, 4.66, 25.66], [6.02, 0.86, 25.53], [2.53, 2.58, 25.79], [-0.02, 0.07, 26.14], [-0.81, 3.34, 25.96], [-1.41, 7.13, 25.77], [2.21, 5.89, 26.07], [0.7, 7.14, 25.84], [1.1, 4.16, 26.99], [-1.84, 5.18, 25.84], [3.53, 7.27, 27.26], [8.52, 1.48, 27.19], [1.39, 0.11, 27.33], [2.98, 3.17, 46.86], [6.59, 4.4, 46.3], [8.0, 2.16, 46.64], [2.84, 3.05, 45.24], [7.44, 3.22, 45.48], [6.07, 2.8, 44.4], [-1.32, 4.42, 44.33], [-3.37, 6.03, 44.31], [3.69, 6.94, 44.47], [3.32, 4.5, 44.41], [-1.06, 1.99, 44.25], [5.25, 1.67, 43.3], [2.75, 5.85, 43.31], [6.65, 4.68, 42.26], [4.7, 3.07, 42.27], [6.67, 1.49, 42.22], [1.91, 4.67, 42.25], [2.32, 7.2, 42.23], [4.26, 5.58, 42.3], [5.2, 4.45, 41.22], [7.59, 0.34, 41.19], [-0.98, 4.21, 40.16], [8.09, 1.71, 40.16], [6.13, 3.33, 40.16], [3.76, 4.21, 40.16], [5.72, 5.82, 40.16], [3.76, 7.44, 40.16], [7.58, 3.08, 39.12], [2.83, 3.08, 39.12], [6.65, 1.95, 38.07], [-2.43, 4.46, 38.07], [-0.47, 2.84, 38.07], [4.27, 6.07, 38.07], [2.32, 4.46, 38.07], [4.28, 2.84, 38.07], [5.21, 1.71, 37.03], [2.83, 5.83, 37.03], [1.39, 5.58, 35.98], [3.35, 7.19, 35.98], [-0.99, 4.7, 35.98], [6.14, 5.58, 35.98], [5.72, 3.08, 35.98], [3.76, 4.7, 35.98], [7.58, 0.34, 34.94], [5.21, 4.45, 34.94], [-0.47, 3.32, 33.9], [7.07, 1.72, 33.9], [1.9, 4.21, 33.9], [4.27, 3.32, 33.9], [4.69, 5.83, 33.9], [6.65, 4.21, 33.9], [7.58, 3.09, 32.84], [2.83, 3.08, 32.83], [3.76, 6.94, 31.76], [3.25, 4.46, 31.72], [-1.0, 1.93, 31.81], [6.14, 2.85, 31.82], [-1.36, 4.48, 31.81], [-3.35, 6.05, 31.82], [2.77, 5.88, 30.66], [5.24, 1.7, 30.73], [1.87, 4.78, 29.49], [2.3, 7.25, 29.59], [4.21, 5.55, 29.63], [6.69, 4.66, 29.82], [4.67, 3.13, 29.81], [6.75, 1.57, 29.74], [0.33, 4.36, 28.64], [5.31, 4.44, 28.8], [5.61, 5.67, 27.63], [-1.24, 4.03, 28.0], [5.37, 3.33, 27.47], [-4.14, 7.28, 46.86], [4.21, 0.29, 46.3], [0.88, 6.27, 46.64], [5.22, 7.17, 45.24], [0.32, 7.33, 45.48], [-1.06, 6.91, 44.4], [5.8, 0.31, 44.33], [3.75, 1.92, 44.31], [1.32, 2.83, 44.47], [0.95, 0.39, 44.41], [1.31, 6.11, 44.25], [-1.87, 5.78, 43.3], [0.38, 1.74, 43.31], [4.28, 0.57, 42.26], [-2.42, 7.18, 42.27], [-0.45, 5.6, 42.22], [9.03, 0.55, 42.25], [-0.05, 3.09, 42.23], [1.88, 1.46, 42.3], [2.83, 0.34, 41.22], [0.46, 4.46, 41.19], [6.14, 0.1, 40.16], [0.97, 5.82, 40.16], [-0.99, 7.44, 40.16], [1.39, 0.1, 40.16], [3.35, 1.71, 40.16], [1.39, 3.33, 40.16], [0.46, 7.2, 39.12], [5.21, 7.2, 39.12], [-0.47, 6.07, 38.07], [4.69, 0.34, 38.07], [1.9, 6.95, 38.07], [1.9, 1.95, 38.07], [-0.05, 0.34, 38.07], [-2.85, 6.95, 38.07], [-1.92, 5.83, 37.03], [0.46, 1.71, 37.03], [8.51, 1.47, 35.98], [0.97, 3.08, 35.98], [6.13, 0.58, 35.98], [3.76, 1.47, 35.98], [-1.4, 7.19, 35.98], [1.39, 0.58, 35.98], [0.46, 4.45, 34.94], [2.83, 0.34, 34.94], [1.9, 7.44, 33.9], [-0.05, 5.83, 33.9], [9.02, 0.1, 33.9], [-2.85, 7.44, 33.9], [2.32, 1.72, 33.9], [4.28, 0.1, 33.9], [0.46, 7.21, 32.84], [5.2, 7.18, 32.85], [1.37, 2.8, 31.83], [0.96, 0.31, 31.82], [1.35, 6.08, 31.74], [-0.99, 7.0, 31.81], [5.75, 0.34, 31.8], [3.79, 1.95, 31.83], [0.44, 1.65, 30.78], [-1.88, 5.88, 30.76], [9.03, 0.55, 29.66], [0.04, 3.04, 29.75], [1.87, 1.44, 29.77], [4.24, 0.65, 29.72], [-2.5, 7.2, 29.74], [-0.43, 5.63, 29.69], [7.63, 0.45, 28.49], [2.74, 0.39, 28.63], [3.12, 1.92, 27.73], [6.1, 0.65, 27.66], [-1.0, 7.46, 27.8]], "relaxed_positions_A": [[0.8, 1.42, 6.91], [-3.93, 6.83, 6.9], [3.12, 8.22, 6.9], [4.02, 0.94, 7.34], [3.56, 4.27, 7.34], [6.67, 3.01, 7.34], [5.52, 4.82, 7.81], [6.16, 1.03, 7.81], [2.56, 2.37, 7.81], [9.49, 0.0, 7.73], [-0.98, 3.37, 8.25], [-1.34, 7.39, 8.25], [2.32, 5.69, 8.25], [0.89, 7.21, 8.4], [1.05, 3.85, 8.4], [-1.94, 5.39, 8.4], [4.11, 6.69, 9.02], [8.49, 1.32, 9.02], [1.65, 0.22, 9.02], [5.49, 4.18, 9.89], [5.62, 1.39, 9.89], [3.14, 2.66, 9.89], [-0.86, 3.71, 10.42], [-1.11, 7.11, 10.42], [1.97, 5.63, 10.42], [0.88, 7.52, 10.73], [1.32, 3.7, 10.73], [-2.21, 5.23, 10.73], [4.75, 2.74, 10.97], [3.89, 6.21, 11.12], [8.17, 1.75, 11.12], [2.18, 0.27, 11.12], [0.85, 1.81, 11.5], [-3.61, 6.59, 11.5], [2.76, 8.05, 11.5], [4.09, 1.28, 12.0], [3.81, 4.05, 12.0], [6.35, 2.9, 12.0], [0.66, 6.95, 12.86], [0.94, 4.18, 12.86], [-1.6, 5.32, 12.86], [3.9, 6.42, 13.37], [8.36, 1.64, 13.37], [1.98, 0.16, 13.37], [0.86, 2.05, 13.72], [-3.4, 6.45, 13.72], [2.54, 7.94, 13.72], [0.0, 5.48, 13.92], [3.88, 0.69, 14.12], [3.4, 4.52, 14.12], [6.96, 3.02, 14.12], [5.6, 4.54, 14.47], [5.88, 1.1, 14.47], [2.76, 2.58, 14.47], [-0.66, 4.02, 14.98], [-0.94, 6.79, 14.98], [1.6, 5.64, 14.98], [0.66, 1.47, 15.84], [-3.81, 6.92, 15.84], [3.15, 8.06, 15.84], [3.9, 0.94, 16.35], [3.61, 4.38, 16.35], [6.73, 2.9, 16.35], [5.61, 4.8, 16.71], [6.1, 0.97, 16.71], [2.54, 2.46, 16.71], [0.0, 0.0, 16.9], [-0.86, 3.43, 17.1], [-1.35, 7.26, 17.1], [2.21, 5.76, 17.1], [0.85, 7.28, 17.45], [1.13, 3.85, 17.45], [-1.98, 5.32, 17.45], [4.09, 6.76, 17.96], [8.56, 1.3, 17.96], [1.6, 0.16, 17.96], [5.41, 4.21, 18.83], [5.69, 1.44, 18.83], [3.15, 2.58, 18.83], [-0.85, 3.68, 19.34], [-1.13, 7.12, 19.34], [1.98, 5.65, 19.34], [0.86, 7.54, 19.69], [1.35, 3.71, 19.69], [-2.21, 5.2, 19.69], [4.75, 2.74, 19.89], [3.88, 6.17, 20.08], [8.15, 1.78, 20.08], [2.21, 0.28, 20.08], [0.85, 1.8, 20.43], [-3.61, 6.59, 20.43], [2.76, 8.06, 20.43], [4.09, 1.28, 20.95], [3.81, 4.05, 20.95], [6.35, 2.9, 20.95], [0.74, 6.84, 21.74], [0.93, 4.17, 21.71], [-1.64, 5.17, 21.8], [3.93, 6.44, 22.35], [8.36, 1.63, 22.31], [1.87, 0.25, 22.38], [0.8, 2.15, 22.74], [-3.34, 6.47, 22.71], [2.6, 7.98, 22.69], [0.04, 5.46, 22.79], [3.8, 0.78, 23.06], [3.41, 4.54, 23.07], [6.98, 3.06, 23.03], [5.57, 4.58, 23.47], [5.84, 1.07, 23.32], [2.69, 2.67, 23.51], [-0.52, 3.87, 23.82], [-1.08, 6.8, 23.63], [1.59, 5.53, 23.89], [0.63, 1.72, 25.2], [-3.8, 7.08, 25.03], [3.25, 8.16, 24.82], [3.76, 0.94, 25.26], [3.6, 4.44, 25.51], [6.74, 2.77, 25.2], [5.71, 4.66, 25.66], [6.02, 0.86, 25.52], [2.53, 2.57, 25.79], [-0.03, 0.06, 26.14], [-0.8, 3.34, 25.96], [-1.41, 7.13, 25.77], [2.2, 5.89, 26.06], [0.69, 7.14, 25.83], [1.11, 4.16, 26.97], [-1.84, 5.18, 25.83], [3.54, 7.27, 27.25], [8.53, 1.48, 27.17], [1.4, 0.11, 27.31], [2.98, 3.17, 46.83], [6.59, 4.4, 46.27], [8.01, 2.16, 46.61], [2.85, 3.06, 45.22], [7.45, 3.22, 45.45], [6.07, 2.8, 44.37], [-1.32, 4.43, 44.3], [-3.37, 6.03, 44.28], [3.7, 6.94, 44.44], [3.32, 4.5, 44.39], [-1.06, 2.0, 44.23], [5.26, 1.67, 43.27], [2.76, 5.85, 43.28], [6.66, 4.69, 42.23], [4.71, 3.07, 42.24], [6.67, 1.49, 42.2], [1.92, 4.67, 42.23], [2.33, 7.2, 42.2], [4.26, 5.58, 42.28], [5.2, 4.45, 41.19], [7.59, 0.35, 41.17], [-0.98, 4.22, 40.13], [8.1, 1.71, 40.13], [6.14, 3.33, 40.13], [3.77, 4.22, 40.13], [5.72, 5.83, 40.13], [3.76, 7.44, 40.13], [7.58, 3.09, 39.09], [2.83, 3.09, 39.09], [6.65, 1.96, 38.05], [-2.43, 4.46, 38.05], [-0.47, 2.84, 38.05], [4.28, 6.07, 38.05], [2.32, 4.46, 38.05], [4.28, 2.84, 38.05], [5.21, 1.72, 37.0], [2.83, 5.83, 37.0], [1.39, 5.59, 35.96], [3.35, 7.2, 35.96], [-0.98, 4.7, 35.96], [6.14, 5.59, 35.96], [5.72, 3.08, 35.96], [3.76, 4.7, 35.96], [7.58, 0.34, 34.91], [5.21, 4.46, 34.91], [-0.47, 3.33, 33.87], [7.07, 1.72, 33.87], [1.9, 4.21, 33.87], [4.28, 3.33, 33.87], [4.7, 5.83, 33.87], [6.65, 4.21, 33.87], [7.59, 3.1, 32.82], [2.83, 3.09, 32.81], [3.76, 6.95, 31.74], [3.25, 4.48, 31.71], [-1.0, 1.93, 31.79], [6.13, 2.86, 31.81], [-1.35, 4.48, 31.79], [-3.35, 6.05, 31.8], [2.78, 5.89, 30.66], [5.24, 1.7, 30.73], [1.88, 4.8, 29.46], [2.31, 7.26, 29.57], [4.2, 5.54, 29.61], [6.7, 4.67, 29.78], [4.68, 3.13, 29.78], [6.74, 1.59, 29.71], [0.34, 4.36, 28.64], [5.31, 4.44, 28.79], [5.62, 5.68, 27.62], [-1.23, 4.03, 27.97], [5.36, 3.32, 27.46], [-4.14, 7.28, 46.83], [4.22, 0.29, 46.27], [0.88, 6.28, 46.61], [5.22, 7.17, 45.22], [0.32, 7.33, 45.45], [-1.05, 6.91, 44.37], [5.8, 0.31, 44.3], [3.75, 1.92, 44.28], [1.32, 2.83, 44.44], [0.95, 0.39, 44.39], [1.31, 6.11, 44.23], [-1.87, 5.78, 43.27], [0.38, 1.74, 43.28], [4.28, 0.57, 42.23], [-2.42, 7.18, 42.24], [-0.45, 5.61, 42.2], [9.04, 0.56, 42.23], [-0.05, 3.09, 42.2], [1.88, 1.47, 42.28], [2.83, 0.34, 41.19], [0.47, 4.46, 41.17], [6.14, 0.1, 40.13], [0.97, 5.83, 40.13], [-0.98, 7.44, 40.13], [1.39, 0.1, 40.13], [3.35, 1.71, 40.13], [1.39, 3.33, 40.13], [0.46, 7.2, 39.09], [5.21, 7.2, 39.09], [-0.47, 6.07, 38.05], [4.7, 0.35, 38.05], [1.9, 6.96, 38.05], [1.9, 1.96, 38.05], [-0.05, 0.35, 38.05], [-2.84, 6.96, 38.05], [-1.91, 5.83, 37.0], [0.46, 1.72, 37.0], [8.52, 1.47, 35.96], [0.97, 3.08, 35.96], [6.14, 0.59, 35.96], [3.77, 1.47, 35.96], [-1.4, 7.2, 35.96], [1.39, 0.59, 35.96], [0.46, 4.46, 34.91], [2.83, 0.34, 34.91], [1.9, 7.44, 33.87], [-0.05, 5.83, 33.87], [9.03, 0.1, 33.87], [-2.85, 7.44, 33.87], [2.32, 1.72, 33.87], [4.28, 0.1, 33.87], [0.46, 7.21, 32.83], [5.2, 7.18, 32.83], [1.37, 2.8, 31.81], [0.96, 0.3, 31.79], [1.36, 6.09, 31.73], [-0.99, 7.0, 31.8], [5.76, 0.34, 31.78], [3.8, 1.95, 31.82], [0.44, 1.65, 30.77], [-1.88, 5.88, 30.75], [9.04, 0.57, 29.63], [0.05, 3.03, 29.72], [1.86, 1.43, 29.75], [4.24, 0.66, 29.7], [-2.5, 7.19, 29.7], [-0.44, 5.62, 29.66], [7.63, 0.46, 28.48], [2.75, 0.38, 28.62], [3.13, 1.92, 27.72], [6.1, 0.66, 27.64], [-1.0, 7.45, 27.8]], "largest_force_eV_per_A": 0.15}, "run_times": ["structure search with the learned potential PET-MAD and D3 (277 atoms): 1,673 s on 16 vCPUs (AMD EPYC).", "r²SCAN+rVV10 potentials and edges of a bulk crystal in our DFT code, 2 runs (8 to 19 atoms): 9 s each on 16 vCPUs (AMD EPYC, Intel Xeon).", "HSE06 band edges of a bulk crystal in our DFT code (19 atoms): 12 s on 60 vCPUs (AMD EPYC).", "HSE06 band edges of a bulk crystal in our DFT code (8 atoms): 10 s on 16 vCPUs (Intel Xeon).", "r²SCAN+rVV10 relaxation of a slab in our DFT code, 5 runs (133 to 277 atoms): 72 to 934 s each on 16 vCPUs (AMD EPYC, Intel Xeon).", "r²SCAN+rVV10 single point of a slab in our DFT code, 2 runs (277 atoms): 286 to 385 s each on 60 vCPUs (AMD EPYC).", "r²SCAN+rVV10 single point of a slab in our DFT code, 3 runs (133 to 144 atoms): 109 to 163 s each on 16 vCPUs (AMD EPYC, Intel Xeon)."]}